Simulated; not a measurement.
{"formula": "LuCrOS2", "space_group": "C2/m", "property": "magnetic ground state among collinear orders", "method": {"name": "r²SCAN", "program": "dft", "known_error": "On insulators without a U in our tests, it told rightly whether a magnet has a net moment or is an antiferromagnet in 124 of 135, missed measured ordered moments by 0.4 μB on average, and gave an order to 9 of 22 that really have none. Its competing phases and elements may have used any of our builds. Put on one zero, their energies agreed within 0.13 meV per atom in nine of ten, but about one magnetic run in fifty ended in another state."}, "notes": ["The moments are spins alone, and a site's is that within a sphere whose radius is about 0.4 of its atom's shortest bond.", "A label such as Cr1 counts that element's sites, in the structure's order."], "caution": "Some of these results are doubtful; see the notes after them.", "structure": {"cell": {"a": 11.324, "b": 3.524, "c": 7.69, "beta": 91.54}, "sites": [["Lu", "4i", 0.2382, 0, 0.2989], ["Cr", "2a", 0, 0, 0], ["Cr", "2d", 0, 0.5, 0.5], ["O", "4i", 0.3317, 0, 0.5649], ["S", "4i", 0.0544, 0, 0.7019], ["S", "4i", 0.3581, 0, 0.9638]], "relaxed_in": "r²SCAN", "starting_structure": "a guess, made by putting other elements into another crystal's structure, and relaxing or resizing it with learned potentials"}, "values": {"magnetic_order": "ferromagnetic", "kind_of_order_is_decided_in_this_method": true, "net_moment_μB_per_formula_unit": 3.0, "magnetisation_T": 0.46, "site_moments_μB": {"Cr1": 2.7, "Cr2": 2.43, "S1": -0.05, "S2": -0.03}, "list_of_orders": [{"order": "parallel spins", "energy_meV_per_magnetic_atom": 0}, {"order": "spins opposed in none of the Cr1–Cr1 pairs at 3.52 Å, none of the Cr1–Cr2 pairs at 4.23 Å and all of the Cr1–Cr1 pairs at 5.93 Å", "energy_meV_per_magnetic_atom": 2.1}, {"order": "spins opposed in half of the Cr1–Cr1 pairs at 3.52 Å, 1/4 of the Cr1–Cr2 pairs at 4.23 Å and 1/4 of the Cr1–Cr1 pairs at 5.93 Å", "energy_meV_per_magnetic_atom": 9.0}, {"order": "spins opposed in all of the Cr1–Cr1 pairs at 3.52 Å, half of the Cr1–Cr2 pairs at 4.23 Å and half of the Cr1–Cr1 pairs at 5.93 Å", "energy_meV_per_magnetic_atom": 25}]}, "ground_state": {"method": "r²SCAN", "program": "dft", "energy_above_hull_meV_per_atom": 53}, "notes_on_the_results": {"notes": ["By their coarse meshes of k-points, the list's energies can be several meV off.", "This is the lowest state found from 11 collinear starts. The list's distances and energies, per Cr, are from rougher runs with fewer k-points, on the structure relaxed from parallel spins. With the full k-points, and relaxed only where that promised a gain, the best other state lies 2.0 meV per Cr higher. The list leaves out further states, from +9.3 up.", "Without a U, the gap in r²SCAN of a compound with moments on an open d shell can be several times too narrow."]}}